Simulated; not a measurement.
{"series": "Adsorption of GaMe3 on H-ended (100) faces, beyond DFT", "what_changes": "the semiconductor", "about": "These values are gathered from the members' own records, and the series may have further members that aren't given here. A pair of members is compared in the methods that have both. The methods disagree on it if two put it in opposite orders, each by more than any stated margin, and it's otherwise too close to tell if one is within that margin. Signs are counted likewise. A percentage is null where the mean size is within the margin. Agreement between methods doesn't show that they're right.", "quantities": [{"quantity": "adsorption energy, in eV", "methods_and_checks": ["Plane-wave PAW DFT, with one adsorbate in a periodic slab's cell. A learned potential proposed the poses, r²SCAN+rVV10 relaxed the best, and the other functionals took its lowest structure, which they relaxed again on metals and left as it was elsewhere, so another form may be lower in them. Each value is for the lowest structure found in which the adsorbate stays whole, counted from the clean slab and the free adsorbate, and is negative for binding. A member that reacted in every start, or in effect in its lowest structure, is missing. Reactions weren't searched for and no barrier was calculated, so a member with no remark on a lower product may be only metastable too. Members can also differ in their cell, as each one's coverage shows, and unlike surfaces in their slab's thickness and in how fully they're ended. The methods beyond DFT are single points on r²SCAN+rVV10's structures. The RPA takes the whole slab and PBEsol's orbitals, and rSE adds renormalised single excitations. A CCSD(T)-corrected value is RPA+rSE's on the slab, or failing that r²SCAN+rVV10's, plus CCSD(T)'s difference from it on a capped cluster."], "members": [{"member": "Si(100)-(2×1), with one H on each dimer atom", "note": "0.8 per nm²; Ga partly bonded to the surface's H at 2.09 Å; the search also met a lower product of a reaction, at -0.64 eV in r²SCAN+rVV10; in r²SCAN+rVV10 its class is unchecked against measurements; in CCSD(T) its class is unchecked against measurements", "CCSD(T)-corrected": -0.45, "RPA+rSE": -0.48, "RPA": -0.34, "r²SCAN+rVV10": -0.47, "rev-vdW-DF2": -0.43, "RPBE-D3": -0.39, "HSE06-D3": -0.58, "ωB97M-V": -0.52}, {"member": "Si₀.₅Ge₀.₅(100)-(2×1), with one H on each dimer atom", "note": "0.8 per nm²; Ga partly bonded to the surface's H at 2.05 Å; the search also met a lower product of a reaction, at -0.83 eV in r²SCAN+rVV10; in r²SCAN+rVV10 its class is unchecked against measurements; in RPA+rSE its class is unchecked against measurements", "RPA+rSE": -0.52, "RPA": -0.38, "r²SCAN+rVV10": -0.5, "rev-vdW-DF2": -0.45, "RPBE-D3": -0.42, "HSE06-D3": -0.61, "ωB97M-V": -0.54}], "agreement": {"margin": 0.05, "all methods": {"on_each_member's_sign": {"agree": 2, "disagree": 0}, "on_each_pair's_order": {"agree": 0, "disagree": 0, "too_close_to_tell": 1}}, "RPA against RPA+rSE": {"on_each_member's_sign": {"agree": 2, "disagree": 0}, "on_each_pair's_order": {"agree": 0, "disagree": 0, "too_close_to_tell": 1}, "mean_difference": 0.14, "mean_absolute_difference_as_percent_of_the_mean_size": 28.0, "mean_absolute_difference_in_changes_between_members_as_percent_of_their_mean_size": null}, "r²SCAN+rVV10 against RPA+rSE": {"on_each_member's_sign": {"agree": 2, "disagree": 0}, "on_each_pair's_order": {"agree": 0, "disagree": 0, "too_close_to_tell": 1}, "mean_difference": 0.015, "mean_absolute_difference_as_percent_of_the_mean_size": 3.0, "mean_absolute_difference_in_changes_between_members_as_percent_of_their_mean_size": null}, "rev-vdW-DF2 against RPA+rSE": {"on_each_member's_sign": {"agree": 2, "disagree": 0}, "on_each_pair's_order": {"agree": 0, "disagree": 0, "too_close_to_tell": 1}, "mean_difference": 0.06, "mean_absolute_difference_as_percent_of_the_mean_size": 12.0, "mean_absolute_difference_in_changes_between_members_as_percent_of_their_mean_size": null}, "RPBE-D3 against RPA+rSE": {"on_each_member's_sign": {"agree": 2, "disagree": 0}, "on_each_pair's_order": {"agree": 0, "disagree": 0, "too_close_to_tell": 1}, "mean_difference": 0.095, "mean_absolute_difference_as_percent_of_the_mean_size": 19.0, "mean_absolute_difference_in_changes_between_members_as_percent_of_their_mean_size": null}, "HSE06-D3 against RPA+rSE": {"on_each_member's_sign": {"agree": 2, "disagree": 0}, "on_each_pair's_order": {"agree": 0, "disagree": 0, "too_close_to_tell": 1}, "mean_difference": -0.095, "mean_absolute_difference_as_percent_of_the_mean_size": 19.0, "mean_absolute_difference_in_changes_between_members_as_percent_of_their_mean_size": null}, "ωB97M-V against RPA+rSE": {"on_each_member's_sign": {"agree": 2, "disagree": 0}, "on_each_pair's_order": {"agree": 0, "disagree": 0, "too_close_to_tell": 1}, "mean_difference": -0.03, "mean_absolute_difference_as_percent_of_the_mean_size": 6.0, "mean_absolute_difference_in_changes_between_members_as_percent_of_their_mean_size": null}}}]}